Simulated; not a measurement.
{"series": "Local modes of N_O–Zn_Ga(+3) across hosts", "what_changes": "the host", "about": "These values are gathered from the members' own records, and the series may have further members that aren't given here. A pair of members is compared in the methods that have both. The methods disagree on it if two put it in opposite orders, each by more than any stated margin, and it's otherwise too close to tell if one is within that margin. Signs are counted likewise. A percentage is null where the mean size is within the margin. Agreement between methods doesn't show that they're right.", "quantities": [{"quantity": "the harmonic wavenumber of the highest local vibrational mode of the defect's light atoms and their neighbours, in cm⁻¹", "methods_and_checks": ["Plane-wave PAW DFT in VASP, by finite displacements, in cells of 64 to 224 sites. Each method relaxes the defect itself, on one fixed lattice. A mode counts as local only outside the host's phonon bands, so a defect with none may still vibrate faster than one whose mode lies in a gap between them. Another method's value is for the mode that is highest in r²SCAN, though it may not be that method's own highest. It's r²SCAN's value times their ratio, which may be from a smaller cell or fewer k-points. A small v is a vacancy. For modes of heavier atoms, r²SCAN passed a check against 45 measured lines in semiconductors, with none in an oxide. It found no mode for one. Its harmonic values of the rest were 2.0% off on average and 9% at worst, and its changes between defects in one host were 8% off, with the right sign in 269 of the 270 that were over 3%. HSE06 was about 2% off, and PBEsol and RPBE 3 to 4% too low."], "members": [{"member": "crystalline InGaZnO₄, with Ga and Zn ordered in rows", "note": "In r²SCAN it lies 57% above the host's phonon bands. The light atom with the largest share is N (62%), which is nearest to O at 1.36 Å and O at 1.36 Å.", "r²SCAN": 1092.0, "HSE06": 1175.0, "PBEsol": 1080.0, "RPBE": 1056.0}, {"member": "β-Ga₂O₃", "note": "In r²SCAN it lies 26% above the host's phonon bands. The light atom with the largest share is N (60%), which is nearest to O at 1.38 Å and O at 1.38 Å.", "r²SCAN": 1021.0, "HSE06": 1106.0, "PBEsol": 1008.0, "RPBE": 984.0}], "agreement": {"margin": 10.0, "all methods": {"on_each_member's_sign": {"agree": 2, "disagree": 0}, "on_each_pair's_order": {"agree": 1, "disagree": 0}}, "HSE06 against r²SCAN": {"on_each_member's_sign": {"agree": 2, "disagree": 0}, "on_each_pair's_order": {"agree": 1, "disagree": 0}, "mean_difference": 84.0, "mean_absolute_difference_as_percent_of_the_mean_size": 8.0, "mean_absolute_difference_in_changes_between_members_as_percent_of_their_mean_size": 2.8}, "PBEsol against r²SCAN": {"on_each_member's_sign": {"agree": 2, "disagree": 0}, "on_each_pair's_order": {"agree": 1, "disagree": 0}, "mean_difference": -12.5, "mean_absolute_difference_as_percent_of_the_mean_size": 1.2, "mean_absolute_difference_in_changes_between_members_as_percent_of_their_mean_size": 1.4}, "RPBE against r²SCAN": {"on_each_member's_sign": {"agree": 2, "disagree": 0}, "on_each_pair's_order": {"agree": 1, "disagree": 0}, "mean_difference": -36.5, "mean_absolute_difference_as_percent_of_the_mean_size": 3.5, "mean_absolute_difference_in_changes_between_members_as_percent_of_their_mean_size": 1.4}}}]}